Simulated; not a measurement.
{"material": "P-3m1 MgAl₂C₂(10-11) on Pnma BaCu₂Se₂(100)", "family": "junctions of semiconductors and insulators", "design": {"substrate": "BaCu2Se2", "film": "MgAl2C2", "fit": 1}, "method": "One abrupt interface between two stoichiometric slabs in vacuum, at 0 K, with the film strained to the substrate. Indices are on the axes of each space group's standard setting. Each crystal was relaxed beforehand in r²SCAN+rVV10 in VASP. The learned potential PET-MAD ranked its faces and endings, and with D3 chose the arrangement, and but for magnetic metals and some other magnets set the film's thinning and inner displacements and each slab's far face, which DFT holds as they are. r²SCAN+rVV10 in our DFT code (PAW, 480 eV, dipole correction) relaxed up to 6 Å on each side of the interface, and the same atoms of each slab alone, for up to three pairs of endings. The values are those of the pair with the highest work of separation less the cost of its two cuts, which is the potential's less what the bare slabs gain in DFT. Band edges are those of the unstrained bulk crystals in HSE06, plus any spin–orbit shift from r²SCAN in VASP, lined up by the atoms' potentials in each slab's middle, and followed to the interface along any field there.", "check_against_measurements": {"summary": "The valence offsets were compared with published measurements on 103 pairs, whatever face was measured, and the conduction offsets on 40, many of them derived from measured gaps. They were 0.91 and 0.93 eV off (root mean square). Half of the valence offsets were within 0.38 eV, but 19 missed by over 1 eV, and the worst by 3.9 eV. Sorted afterwards, those with a face that is said to be made neutral by a partly filled plane, or with a warning of a field, did no better than predicting no change, and those with a gap of over 6 eV were about 1.2 eV off. The work and the dipole are unchecked. About a fifth of the library was added after this comparison: most of its magnets, ordered alloys and semimetals, every crystal of over 24 atoms, and those with Pr, Nd or a noble gas.", "properties": {"valence offset": {"bar": "missed, with a mean error in a change of 0.92 eV, against a bar of 0.35 and 1.76 for predicting no change", "least_change_taken_as_resolved": "0.95 eV"}, "conduction offset": {"bar": "missed, with a mean error in a change of 0.70 eV, against a bar of 0.35 and 1.42 for predicting no change", "least_change_taken_as_resolved": "0.95 eV"}}}, "warnings": ["Nothing tests how far the two crystals would react in time, or whether this interface could be grown. Other faces, endings or oxygen contents can give very different values."], "caution": "Some of these results are doubtful; see the notes after them.", "substrate": {"formula": "BaCu2Se2", "space_group": "Pnma", "lattice_lengths_A": [9.511, 4.175, 10.752], "face": "(100)", "cells_in_the_ending": 1, "outer_planes_before_relaxing": "Cu₂, Se at 0.5 Å, Se at 0.9 Å, Cu₂ at 1.4 Å", "on_the_relaxed_bare_face": "each element's outermost atom lies at a depth of 0.0 Å for Cu, 0.1 Å for Se and 2.7 Å for Ba", "hse06_gap_eV": 1.69, "r2scan_rvv10_gap_without_spin_orbit_coupling_eV": 1.0, "spin_orbit_coupling_included": true, "bare_ionisation_energy_eV": 5.47, "bare_electron_affinity_eV": 3.78}, "film": {"formula": "MgAl2C2", "space_group": "P-3m1", "lattice_lengths_A": [3.366, 3.366, 5.76], "face": "(10-11)", "cells_in_the_ending": 1, "outer_planes_before_relaxing": "Al, MgC at 0.7 Å, C at 1.0 Å, Al at 1.6 Å", "on_the_relaxed_bare_face": "each element's outermost atom lies at a depth of 0.0 Å for Al, 0.4 Å for C and 0.6 Å for Mg", "note": "The lattice lengths are the unstrained crystal's, and the bare levels the strained film's.", "hse06_gap_eV": 2.53, "r2scan_rvv10_gap_without_spin_orbit_coupling_eV": 2.13, "spin_orbit_coupling_included": false, "bare_ionisation_energy_eV": 4.24, "bare_electron_affinity_eV": 1.71}, "fit": "4 cells of MgAl₂C₂(10-11) on 2 of BaCu₂Se₂(100), with [01-1-1] along [010], in 89.8 Å² and 240 atoms; the film is strained by +2.2% and +1.1% in the plane and −1.2% along its normal", "values": {"valence_offset_eV": 0.08, "conduction_offset_eV": 0.92, "work_of_separation_J_per_m2": 1.78, "shortest_distance_across_A": 1.96, "interface_dipole_eV": -1.15, "alignment": "between types I and II, as the two valence edges are nearly level"}, "standard_errors": {}, "definitions": {"valence_offset_eV": "The film's valence edge less the substrate's.", "conduction_offset_eV": "The film's conduction edge less the substrate's.", "work_of_separation_J_per_m2": "The energy to part the interface into two relaxed slabs, with the film still strained.", "shortest_distance_across_A": "The shortest distance between an atom of the substrate and one of the film.", "interface_dipole_eV": "How far joining raises the film's levels against the substrate's, from where a common vacuum level puts them."}, "search": ["the learned potential PET-MAD, with D3's dispersion, relaxed 48 placings of 3 pairs of endings, and has a work of separation of 1.95 J/m² for this one", "BaCu₂Se₂ ends, before relaxing and in one cell of its face, in Cu₂, Se at 0.5 Å, Se at 0.9 Å, Cu₂ at 1.4 Å", "MgAl₂C₂ ends, before relaxing and in one cell of its face, in Al, MgC at 0.7 Å, C at 1.0 Å, Al at 1.6 Å"], "other_endings": ["in the same DFT with BaCu₂Se₂ ending in Se, Ba₂ at 0.9 Å, Se at 1.7 Å, Cu₂ at 2.6 Å, which ranks 1.21 J/m² behind: valence offset +0.10 eV, conduction offset +0.94 eV, dipole +0.39 eV and work of separation 0.57 J/m², with a bare ionisation energy of 3.94 eV for BaCu₂Se₂ and Al–Se nearest across (its joined cell's furthest atom, of Mg, moved 0.34 Å)", "in the same DFT with BaCu₂Se₂ ending in Ba, Se at 0.8 Å, Cu₂ at 1.7 Å, Se at 2.1 Å (the cut goes through a plane of Ba₂, and leaves it partly filled, with Ba), which ranks 1.23 J/m² behind: valence offset +0.11 eV, conduction offset +0.94 eV, dipole +1.26 eV and work of separation 0.59 J/m², with a bare ionisation energy of 3.09 eV for BaCu₂Se₂ and Al–Se nearest across (its joined cell's furthest atom, of Cu, moved 1.23 Å; less sure, for a rearranged joined cell)"], "bonding": "shortest distance across 1.96 Å (C–Cu, the film's atom first); contacts within 1.17 times their covalent radii and 0.7 Å of both atoms' shortest: C–Cu 6.7 per nm² at 1.96–2.14 Å, Al–Se 2.2 per nm² at 2.40–2.75 Å, Al–Cu 8.9 per nm² at 2.41–2.78 Å, Mg–Cu 1.1 per nm² at 2.69 Å, Mg–Se 2.2 per nm² at 2.86–2.89 Å", "structure": {"cell_A": [[8.351, 0.0, 0.0], [0.0, 10.752, 0.0], [0.0, 0.0, 56.0]], "symbols": "Se Ba Ba Se Cu Cu Se Se Cu Cu Se Ba Ba Se Cu Cu Se Se Cu Cu Se Ba Ba Se Cu Cu Se Se Cu Cu Se Ba Ba Se Cu Cu Se Se Cu Cu Se Ba Ba Se Cu Cu Se Se Cu Cu Se Ba Ba Se Cu Cu Se Se Cu Cu Se Ba Ba Se Cu Cu Se Se Cu Cu Se Ba Ba Se Cu Cu Se Se Cu Cu Se Ba Ba Se Cu Cu Se Se Cu Cu Se Ba Ba Se Cu Cu Se Se Cu Cu Al C Mg C Al Al C Mg C Al Al C Mg C Al Al C Mg C Al Al C Mg C Al Al C Mg C Al Al C Mg C Al Al C Mg C Al Al C Mg C Al Al C Mg C Al Al C Mg C Al Al C Mg C Al Al C Mg C Al Al C Mg C Al Al C Mg C Al Al C Mg C Al Al C Mg C Al Al C Mg C Al Al C Mg C Al Al C Mg C Al Al C Mg C Al Al C Mg C Al Al C Mg C Al Al C Mg C Al Al C Mg C Al Al C Mg C Al Al C Mg C Al Al C Mg C Al", "substrate_atoms": 100, "positions_from_the_learned_potential_A": [[3.13, 4.97, 7.48], [1.04, 7.09, 8.32], [3.13, 2.05, 8.59], [1.04, 10.36, 9.05], [3.12, 4.95, 9.91], [3.13, 9.57, 10.11], [1.04, 3.57, 10.61], [3.13, 7.22, 10.93], [1.04, 1.12, 11.2], [1.04, 5.89, 11.51], [3.13, 0.39, 12.21], [1.04, 8.85, 13.02], [3.13, 3.47, 13.19], [1.04, 5.8, 13.97], [3.13, 0.47, 14.74], [3.13, 6.57, 14.96], [1.04, 1.82, 15.28], [3.13, 8.93, 15.69], [1.04, 4.18, 16.01], [1.04, 10.29, 16.22], [3.13, 4.96, 17.0], [1.04, 7.28, 17.78], [3.13, 1.91, 17.94], [1.04, 10.33, 18.72], [3.13, 4.91, 19.5], [3.13, 9.55, 19.71], [1.04, 3.55, 20.03], [3.13, 7.2, 20.44], [1.04, 1.2, 20.76], [1.04, 5.84, 20.98], [3.13, 0.42, 21.75], [1.04, 8.85, 22.53], [3.13, 3.47, 22.7], [1.04, 5.8, 23.48], [3.13, 0.47, 24.25], [3.13, 6.57, 24.47], [1.04, 1.82, 24.79], [3.13, 8.93, 25.2], [1.06, 4.14, 25.49], [1.05, 10.23, 25.41], [3.11, 4.91, 26.42], [1.0, 7.29, 27.18], [3.12, 1.82, 27.55], [1.05, 10.5, 29.02], [3.14, 4.88, 28.95], [2.67, 10.2, 30.73], [1.06, 3.68, 29.5], [3.11, 7.23, 29.54], [0.92, 1.54, 30.67], [0.9, 5.98, 30.47], [7.31, 4.97, 7.48], [5.22, 7.09, 8.32], [7.31, 2.05, 8.59], [5.22, 10.36, 9.05], [7.3, 4.95, 9.91], [7.31, 9.57, 10.11], [5.22, 3.57, 10.61], [7.31, 7.22, 10.93], [5.22, 1.12, 11.2], [5.21, 5.89, 11.51], [7.31, 0.39, 12.21], [5.22, 8.85, 13.02], [7.31, 3.47, 13.19], [5.22, 5.8, 13.97], [7.31, 0.47, 14.74], [7.31, 6.57, 14.96], [5.22, 1.82, 15.28], [7.31, 8.93, 15.69], [5.22, 4.18, 16.01], [5.22, 10.29, 16.22], [7.31, 4.96, 17.0], [5.22, 7.28, 17.78], [7.31, 1.91, 17.94], [5.22, 10.33, 18.72], [7.31, 4.91, 19.5], [7.31, 9.55, 19.71], [5.22, 3.55, 20.03], [7.31, 7.2, 20.44], [5.22, 1.2, 20.76], [5.22, 5.84, 20.98], [7.31, 0.42, 21.75], [5.22, 8.85, 22.53], [7.31, 3.47, 22.7], [5.22, 5.8, 23.48], [7.31, 0.47, 24.25], [7.31, 6.57, 24.47], [5.22, 1.82, 24.79], [7.31, 8.93, 25.2], [5.21, 4.12, 25.51], [5.22, 10.28, 25.7], [7.33, 4.9, 26.38], [5.21, 7.19, 27.18], [7.35, 1.81, 27.5], [5.27, 10.24, 28.51], [7.34, 4.77, 28.84], [6.92, 9.4, 30.27], [5.25, 3.61, 29.23], [7.21, 7.05, 29.63], [5.1, 0.59, 30.54], [5.17, 7.17, 30.84], [6.93, 0.13, 48.52], [6.58, 2.02, 48.09], [0.9, 1.93, 47.91], [5.43, 9.73, 47.69], [5.01, 0.8, 47.01], [6.99, 2.33, 46.15], [0.36, 1.52, 45.5], [0.82, 4.02, 45.27], [5.43, 1.13, 45.08], [7.16, 0.31, 44.48], [0.76, 1.82, 43.55], [0.39, 3.68, 42.92], [5.02, 0.8, 42.73], [7.55, 0.61, 42.55], [7.18, 2.48, 41.92], [0.78, 3.98, 40.99], [4.59, 0.47, 40.35], [7.12, 0.28, 40.17], [7.57, 2.78, 39.98], [0.94, 1.96, 39.35], [4.97, 0.77, 38.42], [6.7, 10.7, 37.78], [7.14, 2.45, 37.6], [1.33, 2.26, 37.41], [5.14, 9.5, 36.77], [7.1, 0.24, 35.83], [6.72, 2.11, 35.23], [0.91, 1.95, 35.03], [5.54, 9.8, 34.81], [5.17, 0.93, 34.22], [7.1, 2.51, 33.31], [0.47, 1.63, 32.63], [4.96, 9.35, 32.52], [5.56, 1.34, 32.28], [7.3, 0.49, 31.78], [4.84, 2.82, 48.52], [4.49, 4.71, 48.09], [7.16, 4.62, 47.91], [3.35, 1.66, 47.69], [2.92, 3.49, 47.01], [4.91, 5.02, 46.15], [6.63, 4.2, 45.5], [7.08, 6.7, 45.27], [3.35, 3.81, 45.08], [5.08, 3.0, 44.48], [7.02, 4.5, 43.55], [6.66, 6.37, 42.92], [2.93, 3.49, 42.73], [5.46, 3.3, 42.55], [5.1, 5.17, 41.92], [7.04, 6.67, 40.99], [2.5, 3.16, 40.35], [5.04, 2.97, 40.17], [5.48, 5.47, 39.98], [7.2, 4.65, 39.35], [2.89, 3.46, 38.42], [4.61, 2.64, 37.78], [5.06, 5.14, 37.6], [7.59, 4.95, 37.41], [3.05, 1.44, 36.77], [5.0, 2.95, 35.86], [4.64, 4.83, 35.29], [7.16, 4.62, 35.05], [3.44, 1.75, 34.84], [3.07, 3.65, 34.24], [5.04, 5.1, 33.35], [6.77, 4.33, 32.72], [3.09, 1.6, 32.46], [3.54, 3.95, 32.35], [5.29, 3.29, 31.6], [2.75, 5.51, 48.52], [2.4, 7.39, 48.09], [5.08, 7.3, 47.91], [1.26, 4.35, 47.69], [0.83, 6.18, 47.01], [2.82, 7.71, 46.15], [4.54, 6.89, 45.5], [5.0, 9.39, 45.27], [1.26, 6.5, 45.08], [2.99, 5.69, 44.48], [4.93, 7.19, 43.55], [4.57, 9.06, 42.92], [0.84, 6.18, 42.73], [3.37, 5.99, 42.55], [3.01, 7.86, 41.92], [4.95, 9.36, 40.99], [0.41, 5.85, 40.35], [2.95, 5.66, 40.17], [3.39, 8.16, 39.98], [5.12, 7.34, 39.35], [0.8, 6.15, 38.42], [2.52, 5.33, 37.78], [2.97, 7.82, 37.6], [5.5, 7.63, 37.41], [0.96, 4.13, 36.79], [2.91, 5.64, 35.87], [2.54, 7.5, 35.23], [5.1, 7.3, 35.03], [1.34, 4.41, 34.87], [0.97, 6.25, 34.23], [2.92, 7.75, 33.3], [4.66, 6.97, 32.73], [0.81, 3.97, 32.33], [1.4, 6.6, 32.33], [3.14, 5.75, 31.67], [0.66, 8.2, 48.52], [0.31, 10.08, 48.09], [2.99, 9.99, 47.91], [7.52, 7.04, 47.69], [7.1, 8.86, 47.01], [0.73, 10.4, 46.15], [2.45, 9.58, 45.5], [2.91, 1.33, 45.27], [7.52, 9.19, 45.08], [0.9, 8.38, 44.48], [2.85, 9.88, 43.55], [2.48, 0.99, 42.92], [7.1, 8.87, 42.73], [1.29, 8.68, 42.55], [0.92, 10.54, 41.92], [2.87, 1.29, 40.99], [6.68, 8.54, 40.35], [0.86, 8.35, 40.17], [1.31, 0.09, 39.98], [3.03, 10.02, 39.35], [7.06, 8.84, 38.42], [0.44, 8.01, 37.78], [0.88, 10.51, 37.6], [3.41, 10.32, 37.41], [7.23, 6.82, 36.78], [0.81, 8.31, 35.84], [0.48, 10.19, 35.19], [2.98, 9.99, 35.04], [7.62, 7.12, 34.84], [7.26, 8.96, 34.14], [0.91, 10.52, 33.25], [2.6, 9.62, 32.61], [7.18, 6.53, 32.44], [7.71, 9.34, 32.22], [1.05, 8.45, 31.65]], "relaxed_positions_A": [[3.13, 4.97, 7.48], [1.04, 7.09, 8.32], [3.13, 2.05, 8.59], [1.04, 10.36, 9.05], [3.12, 4.95, 9.91], [3.13, 9.57, 10.11], [1.04, 3.57, 10.61], [3.13, 7.22, 10.93], [1.04, 1.12, 11.2], [1.04, 5.89, 11.51], [3.13, 0.39, 12.21], [1.04, 8.85, 13.02], [3.13, 3.47, 13.19], [1.04, 5.8, 13.97], [3.13, 0.47, 14.74], [3.13, 6.57, 14.96], [1.04, 1.82, 15.28], [3.13, 8.93, 15.69], [1.04, 4.18, 16.01], [1.04, 10.29, 16.22], [3.13, 4.96, 17.0], [1.04, 7.28, 17.78], [3.13, 1.91, 17.94], [1.04, 10.33, 18.72], [3.13, 4.91, 19.5], [3.13, 9.55, 19.71], [1.04, 3.55, 20.03], [3.13, 7.2, 20.44], [1.04, 1.2, 20.76], [1.04, 5.84, 20.98], [3.13, 0.42, 21.75], [1.04, 8.85, 22.53], [3.13, 3.47, 22.7], [1.04, 5.8, 23.48], [3.13, 0.47, 24.25], [3.13, 6.57, 24.47], [1.04, 1.82, 24.79], [3.13, 8.93, 25.2], [1.06, 4.15, 25.5], [1.05, 10.24, 25.41], [3.11, 4.91, 26.44], [0.99, 7.31, 27.21], [3.12, 1.83, 27.57], [1.05, 10.5, 29.0], [3.14, 4.98, 29.03], [2.68, 10.14, 30.71], [1.07, 3.68, 29.49], [3.09, 7.35, 29.5], [0.91, 1.53, 30.67], [0.95, 6.0, 30.43], [7.31, 4.97, 7.48], [5.22, 7.09, 8.32], [7.31, 2.05, 8.59], [5.22, 10.36, 9.05], [7.3, 4.95, 9.91], [7.31, 9.57, 10.11], [5.22, 3.57, 10.61], [7.31, 7.22, 10.93], [5.22, 1.12, 11.2], [5.21, 5.89, 11.51], [7.31, 0.39, 12.21], [5.22, 8.85, 13.02], [7.31, 3.47, 13.19], [5.22, 5.8, 13.97], [7.31, 0.47, 14.74], [7.31, 6.57, 14.96], [5.22, 1.82, 15.28], [7.31, 8.93, 15.69], [5.22, 4.18, 16.01], [5.22, 10.29, 16.22], [7.31, 4.96, 17.0], [5.22, 7.28, 17.78], [7.31, 1.91, 17.94], [5.22, 10.33, 18.72], [7.31, 4.91, 19.5], [7.31, 9.55, 19.71], [5.22, 3.55, 20.03], [7.31, 7.2, 20.44], [5.22, 1.2, 20.76], [5.22, 5.84, 20.98], [7.31, 0.42, 21.75], [5.22, 8.85, 22.53], [7.31, 3.47, 22.7], [5.22, 5.8, 23.48], [7.31, 0.47, 24.25], [7.31, 6.57, 24.47], [5.22, 1.82, 24.79], [7.31, 8.93, 25.2], [5.19, 4.13, 25.53], [5.22, 10.28, 25.65], [7.32, 4.88, 26.37], [5.22, 7.21, 27.2], [7.35, 1.82, 27.52], [5.28, 10.25, 28.5], [7.35, 4.77, 28.86], [7.01, 9.42, 30.22], [5.23, 3.64, 29.24], [7.2, 7.05, 29.64], [5.11, 0.54, 30.55], [5.11, 7.13, 30.8], [6.93, 0.13, 48.55], [6.58, 2.01, 48.12], [0.91, 1.92, 47.94], [5.44, 9.72, 47.73], [5.02, 0.79, 47.04], [7.0, 2.33, 46.18], [0.37, 1.51, 45.53], [0.83, 4.01, 45.3], [5.44, 1.12, 45.11], [7.17, 0.31, 44.51], [0.77, 1.81, 43.58], [0.4, 3.67, 42.95], [5.02, 0.79, 42.76], [7.56, 0.61, 42.58], [7.19, 2.47, 41.95], [0.79, 3.97, 41.02], [4.6, 0.46, 40.38], [7.13, 0.27, 40.2], [7.58, 2.77, 40.01], [0.95, 1.95, 39.38], [4.98, 0.76, 38.45], [6.71, 10.69, 37.81], [7.15, 2.44, 37.63], [1.33, 2.25, 37.44], [5.15, 9.49, 36.8], [7.1, 0.23, 35.86], [6.71, 2.09, 35.24], [0.91, 1.94, 35.06], [5.54, 9.79, 34.83], [5.17, 0.92, 34.23], [7.1, 2.5, 33.32], [0.46, 1.62, 32.64], [4.98, 9.3, 32.54], [5.57, 1.34, 32.28], [7.31, 0.47, 31.8], [4.85, 2.81, 48.55], [4.5, 4.7, 48.12], [7.17, 4.61, 47.94], [3.35, 1.65, 47.73], [2.93, 3.48, 47.04], [4.91, 5.01, 46.18], [6.63, 4.19, 45.53], [7.09, 6.69, 45.3], [3.35, 3.81, 45.11], [5.08, 2.99, 44.51], [7.03, 4.5, 43.58], [6.66, 6.36, 42.95], [2.94, 3.48, 42.76], [5.47, 3.29, 42.58], [5.1, 5.16, 41.95], [7.05, 6.66, 41.02], [2.51, 3.15, 40.38], [5.04, 2.96, 40.2], [5.49, 5.46, 40.01], [7.21, 4.64, 39.38], [2.89, 3.45, 38.45], [4.62, 2.63, 37.81], [5.06, 5.13, 37.63], [7.6, 4.94, 37.44], [3.06, 1.43, 36.8], [5.0, 2.94, 35.88], [4.64, 4.82, 35.32], [7.17, 4.62, 35.07], [3.44, 1.74, 34.86], [3.07, 3.64, 34.26], [5.04, 5.08, 33.38], [6.77, 4.32, 32.73], [3.07, 1.58, 32.49], [3.55, 3.92, 32.37], [5.3, 3.28, 31.62], [2.76, 5.5, 48.55], [2.41, 7.38, 48.12], [5.08, 7.3, 47.94], [1.27, 4.34, 47.73], [0.84, 6.17, 47.04], [2.83, 7.7, 46.18], [4.55, 6.88, 45.53], [5.0, 9.38, 45.3], [1.27, 6.49, 45.11], [3.0, 5.68, 44.51], [4.94, 7.18, 43.58], [4.58, 9.05, 42.95], [0.85, 6.17, 42.76], [3.38, 5.98, 42.58], [3.02, 7.85, 41.95], [4.96, 9.35, 41.02], [0.42, 5.84, 40.38], [2.96, 5.65, 40.2], [3.4, 8.15, 40.01], [5.12, 7.33, 39.38], [0.81, 6.14, 38.45], [2.53, 5.32, 37.81], [2.98, 7.81, 37.63], [5.51, 7.63, 37.44], [0.97, 4.12, 36.82], [2.91, 5.63, 35.89], [2.54, 7.49, 35.25], [5.1, 7.27, 35.06], [1.35, 4.41, 34.9], [0.97, 6.24, 34.24], [2.93, 7.73, 33.31], [4.67, 6.94, 32.73], [0.79, 3.98, 32.34], [1.41, 6.58, 32.35], [3.14, 5.72, 31.71], [0.67, 8.19, 48.55], [0.32, 10.07, 48.12], [3.0, 9.98, 47.94], [7.53, 7.03, 47.73], [7.1, 8.86, 47.04], [0.74, 10.39, 46.18], [2.46, 9.57, 45.53], [2.92, 1.32, 45.3], [7.53, 9.18, 45.11], [0.91, 8.37, 44.51], [2.85, 9.87, 43.58], [2.49, 0.99, 42.95], [7.11, 8.86, 42.76], [1.29, 8.67, 42.58], [0.93, 10.54, 41.95], [2.87, 1.29, 41.02], [6.68, 8.53, 40.38], [0.87, 8.34, 40.2], [1.31, 0.08, 40.01], [3.04, 10.01, 39.38], [7.07, 8.83, 38.45], [0.44, 8.01, 37.81], [0.89, 10.5, 37.63], [3.42, 10.31, 37.44], [7.23, 6.81, 36.81], [0.82, 8.3, 35.86], [0.47, 10.17, 35.2], [2.99, 9.97, 35.06], [7.63, 7.11, 34.87], [7.27, 8.96, 34.17], [0.91, 10.51, 33.26], [2.58, 9.6, 32.62], [7.14, 6.53, 32.45], [7.71, 9.33, 32.24], [1.04, 8.42, 31.68]], "largest_force_eV_per_A": 0.024}, "notes_on_the_results": {"warnings": ["The joined cell has rearranged, moving an atom of Cu in BaCu₂Se₂ by 1.7 Å, and another search could end elsewhere.", "The crystals have begun to react or mix, and the values include that. These atoms have lost at least half of their shortest bonds to their own crystal, and are bonded to the other: 1 Se of BaCu₂Se₂ (from Cu to Al) and 1 Cu of BaCu₂Se₂ (from Se to C)."]}, "run_times": ["structure search with the learned potential PET-MAD and D3 (240 atoms): 973 s on 16 vCPUs (AMD EPYC).", "r²SCAN+rVV10 potentials and edges of a bulk crystal in our DFT code, 2 runs (5 to 20 atoms): 4 to 10 s each on 16 vCPUs (AMD EPYC).", "HSE06 band edges of a bulk crystal in our DFT code (20 atoms): 23 s on 60 vCPUs (AMD EPYC).", "HSE06 band edges of a bulk crystal in our DFT code (5 atoms): 6 s on 16 vCPUs (AMD EPYC).", "r²SCAN+rVV10 relaxation of a slab in our DFT code, 7 runs (100 to 240 atoms): 103 to 1,098 s each on 16 vCPUs (AMD EPYC, Intel Xeon).", "r²SCAN+rVV10 single point of a slab in our DFT code, 7 runs (100 to 240 atoms): 70 to 876 s each on 16 vCPUs (Intel Xeon)."]}